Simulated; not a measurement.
{"formula": "Cu4Ti7S16", "space_group": "R3m", "property": "orbital make-up of the electronic states", "method": {"name": "r²SCAN, with Löwdin's projections of the states", "program": "our DFT code", "known_error": "In our tests on 61 crystals, our DFT code and VASP agreed within 0.05 eV on a centre and 1 point on a share nine times in ten, but another choice of orbitals often changes a share by 10 to 60% of itself, and typically moves a centre by 0.1 eV, or by 0.3 for an early metal's d and 0.7 for a metal's p."}, "notes": ["Our DFT code projects the states on free atoms' orbitals, made orthogonal by Löwdin's method, and our own script averages over energy, so counts and shares are approximate.", "A shell's centre is the mean energy of the middle 80% of its filled states, over all its element's atoms, and its marks are the means around their 10% and 90% points. Its count includes its share of the bonds, so a formally empty shell has one too.", "Energies are from the Fermi level, and states are counted down to −12 eV, or −17 for Ti 3d and S 3p. A shell may have gaps between its marks, so its centre is a mean and needn't be a level. Weight in a distant band can pull a mark far out, and the centre too.", "Densities of states are of both spins, and are converged to about 5%, except beside narrow peaks and in dips. Those at the Fermi level are averaged over about 0.1 eV, so beside a steep edge they take in its tail.", "The rest of the states lies in shells that aren't named, such as most elements' outer s, or in no orbital, as between the atoms. Most metals' empty p shells aren't projected on, so their neighbours' counts and shares take in part of that weight.", "The remaining notes are on the crystal's structure and ground state.", "r²SCAN puts Cu's and Ag's filled d levels too high, so such a compound's gap is typically 0.6 to 1.1 eV too narrow, and can close."], "caution": "Some of these results are doubtful; see the notes after them.", "structure": {"cell": {"a": 7.036, "c": 34.608}, "sites": [["Cu", "3a", 0, 0, 0], ["Cu", "3a", 0, 0, 0.1221], ["Cu", "3a", 0, 0, 0.3108], ["Cu", "3a", 0, 0, 0.6218], ["Ti", "3a", 0, 0, 0.8157], ["Ti", "9b", 0.1627, 0.8373, 0.3939], ["Ti", "9b", 0.1677, 0.8323, 0.8944], ["S", "3a", 0, 0, 0.1875], ["S", "3a", 0, 0, 0.4337], ["S", "3a", 0, 0, 0.6879], ["S", "3a", 0, 0, 0.9342], ["S", "9b", 0.1574, 0.8426, 0.7689], ["S", "9b", 0.16, 0.84, 0.2667], ["S", "9b", 0.1726, 0.8274, 0.5203], ["S", "9b", 0.1727, 0.8273, 0.0215]], "relaxed_in": "r²SCAN", "starting_structure": "a guess, made by putting other elements into another crystal's structure, and relaxing or resizing it with learned potentials"}, "values": {"filled_shells": {"Cu 3d": {"electrons_per_atom": 9.6, "centre_eV": -2.3, "lower_mark_eV": -4.2, "upper_mark_eV": -1.0}, "Ti 3d": {"electrons_per_atom": 2.6, "centre_eV": -3.37, "lower_mark_eV": null, "upper_mark_eV": -0.9}, "S 3p": {"electrons_per_atom": 4.7, "centre_eV": -3.54, "lower_mark_eV": -5.4, "upper_mark_eV": -1.3}}, "states_at_the_fermi_level_per_eV_per_atom": 0.11, "mean_states_per_eV_per_atom_in_ranges_from_the_fermi_level": {"−1.5 to 0 eV": 0.52, "−0.3 to 0 eV": 0.45, "0 to 0.3 eV": 0.14, "0 to 1.5 eV": 0.78}, "shares_at_the_fermi_level_percent": {"S 3p": 42, "Cu 3d": 29, "Ti 3d": 26, "the rest": 3}, "states_at_the_fermi_level_per_eV_per_atom_of_its_element": {"Cu 3d": 0.22, "Ti 3d": 0.11, "S 3p": 0.077}}, "ground_state": {"method": "r²SCAN", "program": "our DFT code", "energy_above_hull_meV_per_atom": 0, "magnetic_order": "none"}, "notes_on_the_results": {"notes": ["Part of Ti 3d lies far down, among the s bands, which pull its lower mark down to −8.2 eV, so that isn't given as a value.", "Averaged over about 0.1 eV, the curve that gives the ranges' means has 0.256 at its own Fermi level, so the figures at the Fermi level depend much on how the states are smeared and sampled.", "Within 1.5 eV of the Fermi level the density of states, per eV and atom and averaged over about 0.1 eV, is highest (1.68) at +1.40 eV. Within 1.5 eV of the Fermi level it is lowest (0.088) at +0.10 eV."]}, "run_times": {"this_property": ["Our DFT code, r²SCAN single point with density of states (27 atoms, 6×6×6 k-mesh, 11×11×11 k-mesh for the density of states): 3.3 min on 16 vCPUs (AMD EPYC)."]}}